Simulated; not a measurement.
{"series": "The size of Re on a site of Si in crystals with a gap, at the charge 0", "what_changes": "the host", "about": "These values are gathered from the members' own records, and the series may have further members that aren't given here. A pair of members is compared in the methods that have both. The methods disagree on it if two put it in opposite orders, each by more than any stated margin, and it's otherwise too close to tell if one is within that margin. Signs are counted likewise. A percentage is null where the mean size is within the margin. Agreement between methods doesn't show that they're right.", "quantities": [{"quantity": "the relaxation volume, in Å³", "methods_and_checks": ["Plane-wave PAW DFT, from supercells' stresses, with each method on its own lattice. Against measurements, and as a share of their mean size, HSE06 missed the volumes of 12 dopants in Si, Ge, GaAs and diamond by 20% on average, the pressure shifts of 16 levels in Si, Ge, GaAs and InP by 19%, and the traceless dipoles of 6 defects in Si and diamond by 26%, with every clear sign right. Most of those levels' shifts are largely the band's own. No other host was checked, and so no oxide or nitride."], "members": [{"member": "4H-SiC", "HSE06": 6.6, "DD-r²SCAN": 6.8, "r²SCAN": 6.7}, {"member": "SiGe ordered as zinc blende", "HSE06": 3.4, "DD-r²SCAN": 3.5, "r²SCAN": 3.4}, {"member": "silicon", "HSE06": 1.9, "DD-r²SCAN": 1.9, "r²SCAN": 1.7}, {"member": "α-quartz", "note": "This volume may depend on the supercell."}, {"member": "β-Si3N4", "HSE06": 7.7, "DD-r²SCAN": 7.9, "r²SCAN": 8.0}]}]}